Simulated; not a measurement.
{"formula": "FrZnCmSe3", "space_group": "Cmcm", "property": "effective masses", "method": {"name": "r²SCAN+rVV10 without spin–orbit coupling or phonons, as the bare bands' conductivity masses, averaged over each edge's carriers at 300 K", "program": "The DFT code and BoltzTraP2 26.3.1", "known_error": "We have no test on magnets or on f bands, whose masses depend strongly on the functional."}, "notes": ["A carrier's mass is the harmonic mean over directions.", "The distance to the next band is the least at one k-point, among the states within 0.1 eV of the edge.", "The moments are held in their order, which a real crystal may have lost at 300 K. Another order, even of nearly the same energy, can halve or double a heavy mass.", "In reality an actinide's 5f bands are much changed by spin–orbit coupling and by correlation, which are left out, so the figures for any edge that is made of them are only a rough guide.", "The remaining notes are on the crystal's structure and ground state.", "Nearly all the compounds of Cm and Fr from which the hull is built are copies of like elements' compounds, so a missing competing phase is likelier than usual.", "The gap in r²SCAN+rVV10 is typically 20 to 30% too narrow, by our tests.", "With spin–orbit coupling a gap in r²SCAN+rVV10 is usually too narrow, so it needn't be nearer the real one than the gap without.", "r²SCAN+rVV10 can choose the wrong magnetic order, or give one to a crystal that really has none."], "caution": "The crystal's structure or ground state is in some doubt; see the notes after the results.", "structure": {"cell": {"a": 4.196, "b": 16.098, "c": 11.111}, "sites": [["Fr", "4c", 0, 0.2604, 0.25], ["Zn", "4c", 0, 0.5412, 0.25], ["Cm", "4a", 0, 0, 0], ["Se", "4c", 0, 0.9482, 0.25], ["Se", "8f", 0, 0.3815, 0.5621]], "relaxed_in": "r²SCAN+rVV10", "starting_structure": "a guess, made by putting other elements into another crystal's structure, with its cell estimated from like compounds, by learned potentials and a fit to DFT's volumes"}, "values": {"electron_mass_mₑ": 0.45, "electron_masses_by_direction_mₑ": {"along a": 0.31, "along c": 0.47, "along b": 0.78}, "electron_density_of_states_mass_mₑ": 0.42, "effective_density_of_conduction_states_at_300_K_per_cm3": 6.8e+18, "distance_to_the_next_conduction_band_of_its_spin_eV": 0.08, "hole_mass_mₑ": 0.94, "hole_masses_by_direction_mₑ": {"along a": 0.35, "along c": 5.2, "along b": 6.2}, "hole_density_of_states_mass_mₑ": 1.8, "effective_density_of_valence_states_at_300_K_per_cm3": 6.3e+19, "distance_to_the_next_valence_band_of_its_spin_eV": 0.0}, "ground_state": {"method": "r²SCAN+rVV10", "program": "dft", "energy_above_hull_meV_per_atom": 0, "magnetic_order": "antiferromagnetic"}, "notes_on_the_results": {"notes": ["The magnetic cell is twice as large as the crystal's primitive cell. That folds the bands, so the next band can be the same one, brought from another wavevector.", "The remaining notes are on the crystal's structure and ground state.", "The ground state's band edges weren't searched for again with spin–orbit coupling, so its gap with that may be too wide."]}, "run_times": {"this_property": ["r²SCAN+rVV10 single point with band energies, 6 runs (24 atoms, 72 k-points, spin-polarised): from 4.6 min (bands at 26 k-points) to 18 min (bands at 320 k-points) on 16 vCPUs (Intel Xeon), summing to 75 min.", "BoltzTraP2, band interpolation and Boltzmann transport (24 atoms, 30 bands, 694 irreducible k-points): 16 s on 4 vCPUs (Intel Xeon).", "Together these used 20 vCPU-hours."]}}